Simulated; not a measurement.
{"material": "R3m NiS(10-11) on P6₃/mmc Na₃P(10-10)", "family": "metals on semiconductors and insulators", "design": {"substrate": "Na3P", "film": "NiS", "fit": 1}, "method": "One abrupt interface between two stoichiometric slabs in vacuum, at 0 K, with the film strained to the substrate. Indices are on the axes of each space group's standard setting. Each crystal was relaxed beforehand in r²SCAN+rVV10 in VASP. The learned potential PET-MAD ranked its faces and endings, and with D3 chose the arrangement, and but for magnetic metals and some other magnets set the film's thinning and inner displacements and each slab's far face, which DFT holds as they are. r²SCAN+rVV10 in our DFT code (PAW, 480 eV, dipole correction) relaxed up to 6 Å on each side of the interface, and the same atoms of each slab alone, for up to three pairs of endings. The values are those of the pair with the highest work of separation less the cost of its two cuts, which is the potential's less what the bare slabs gain in DFT. Band edges are those of the unstrained bulk crystals in HSE06, plus any spin–orbit shift from r²SCAN in VASP, lined up by the atoms' potentials in each slab's middle, and followed to the interface along any field there.", "check_against_measurements": {"summary": "The barriers were compared with published measurements on 249 pairs, whatever face was measured and with a pair's two barriers related by its measured gap, and were 0.45 eV off for electrons and 0.53 for holes (root mean square), with the largest misses on wide gaps. Their differences between two substrates under one metal beat predicting none, though for electrons only narrowly without the gaps of over 5 eV, but those between two metals on one substrate didn't: they were 0.44 eV off against 0.38, though 70% of those measured at 0.2 eV or more had the right sign. The works were compared with those of 62 pairs, mostly from liquid drops on ceramics or glass and then raised by 28% (the median by which the solid metals' calculated surface energies exceed their liquids' measured surface tensions), and were 0.76 J/m² too high on average, most of all on nitrides, SiC and diamond, and their differences were worse than predicting none (1.04 against 0.54 J/m²). The dipole is unchecked. Where two metals' barriers were calculated to differ by 0.65 eV or more, the measured difference was typically a third of that, so a ranking of metals is the calculation's, and may not hold in real contacts. The 25 electron barriers that were calculated at 0.6 eV or less, with 1.5 eV or more for holes, were 0.5 eV too low on average. About a fifth of the library was added after this comparison: most of its magnets, ordered alloys and semimetals, every crystal of over 24 atoms, and those with Pr, Nd or a noble gas. Eleven electron barriers with those metals, seven of them Cr's, were then 0.77 eV off, or 0.43 without Cr on BN, which was 2.2 eV too low. Three more were stopped unfinished.", "properties": {"electron barrier": {"bar": "missed, with an error in a change of substrate of 0.63 eV, against a bar of 0.40 and 1.31 for predicting no change", "least_change_taken_as_resolved": "0.65 eV"}, "hole barrier": {"bar": "missed, with an error in a change of substrate of 0.80 eV, against a bar of 0.40 and 1.71 for predicting no change", "least_change_taken_as_resolved": "0.8 eV"}}, "failed": {"a barrier's change between two metals on one substrate": "an error of 0.44 eV, against a bar of 0.40 and 0.38 for predicting no change", "work of separation": "an error in a change of 1.04 J/m², against a bar of 0.45 and 0.54 for predicting no change"}}, "known_limit": "Against measurements of liquid metals on crystals with a gap, this method's works of separation did worse than predicting no change. They are those of ideal, clean faces, and can be many times the measured ones, above all on diamond, SiC and nitrides.", "warnings": ["Nothing tests how far the two crystals would react in time, or whether this interface could be grown. Other faces, endings or oxygen contents can give very different values."], "caution": "Some of these results are doubtful; see the notes after them.", "substrate": {"formula": "Na3P", "space_group": "P6_3/mmc", "lattice_lengths_A": [4.899, 4.899, 8.735], "face": "(10-10)", "cells_in_the_ending": 1, "outer_planes_before_relaxing": "Na, Na₂P at 1.4 Å, Na₂P at 2.8 Å (the cut goes through a plane of Na₂, and leaves it partly filled, with Na)", "on_the_relaxed_bare_face": "each element's outermost atom lies at a depth of 0.0 Å for Na and 1.5 Å for P", "hse06_gap_eV": 1.16, "r2scan_rvv10_gap_without_spin_orbit_coupling_eV": 1.0, "spin_orbit_coupling_included": false, "bare_ionisation_energy_eV": 3.1, "bare_electron_affinity_eV": 1.95}, "film": {"formula": "NiS", "space_group": "R3m", "lattice_lengths_A": [9.471, 9.471, 3.118], "face": "(10-11)", "cells_in_the_ending": 1, "outer_planes_before_relaxing": "S, Ni at 0.4 Å, Ni₂ at 1.1 Å, S₂ at 1.9 Å", "on_the_relaxed_bare_face": "each element's outermost atom lies at a depth of 0.0 Å for S and 1.3 Å for Ni", "note": "The lattice lengths are the unstrained crystal's, and the bare levels the strained film's.", "bare_work_function_eV": 5.47}, "fit": "3 cells of NiS(10-11) on 2 of Na₃P(10-10), with [1-210] along [1-210], in 85.6 Å² and 168 atoms; the film is strained by +3.5% and −0.5% in the plane and −1.1% along its normal", "values": {"electron_barrier_eV": 0.64, "hole_barrier_eV": 0.52, "work_of_separation_J_per_m2": 1.04, "shortest_distance_across_A": 2.16, "interface_dipole_eV": 2.88}, "standard_errors": {}, "definitions": {"electron_barrier_eV": "The substrate's conduction edge less the Fermi level.", "hole_barrier_eV": "The Fermi level less the substrate's valence edge.", "work_of_separation_J_per_m2": "The energy to part the interface into two relaxed slabs, with the film still strained.", "shortest_distance_across_A": "The shortest distance between an atom of the substrate and one of the film.", "interface_dipole_eV": "How far joining raises the film's levels against the substrate's, from where a common vacuum level puts them."}, "search": ["the learned potential PET-MAD, with D3's dispersion, relaxed 32 placings, and has a work of separation of 1.17 J/m² for this one", "Na₃P ends, before relaxing and in one cell of its face, in Na, Na₂P at 1.4 Å, Na₂P at 2.8 Å (the cut goes through a plane of Na₂, and leaves it partly filled, with Na)", "NiS ends, before relaxing and in one cell of its face, in S, Ni at 0.4 Å, Ni₂ at 1.1 Å, S₂ at 1.9 Å"], "other_endings": [], "bonding": "shortest distance across 2.16 Å (S–P, the film's atom first); contacts within 1.17 times their covalent radii and 0.7 Å of both atoms' shortest: S–P 1.2 per nm² at 2.16 Å, Ni–P 1.2 per nm² at 2.20 Å, S–Na 17.5 per nm² at 2.66–3.08 Å, Ni–Na 11.7 per nm² at 2.75–3.30 Å", "structure": {"cell_A": [[-9.798, 0.0, 0.0], [-4.899, -8.735, 0.0], [0.0, 0.0, 50.4]], "symbols": "Na Na Na P Na Na P Na Na Na Na P Na Na P Na Na Na Na P Na Na P Na Na Na Na P Na Na P Na Na Na Na P Na Na P Na Na Na Na P Na Na P Na Na Na Na P Na Na P Na Na Na Na P Na Na P Na Na Na Na P Na Na P Na Na Na Na P Na Na P Na Na Na Na P Na Na P Na Na Na Na P Na Na P Na S S Ni Ni Ni S S S Ni Ni Ni S S S Ni Ni Ni S S S Ni Ni Ni S S S Ni Ni Ni S S S Ni Ni Ni S S S Ni Ni Ni S S S Ni Ni Ni S S S Ni Ni Ni S S S Ni Ni Ni S S S Ni Ni Ni S S S Ni Ni Ni S", "substrate_atoms": 96, "positions_from_the_learned_potential_A": [[-9.8, -2.18, 6.79], [-7.35, -5.02, 8.16], [-7.35, -8.09, 8.16], [-7.35, -2.19, 8.24], [-9.8, -3.66, 9.6], [-9.8, -0.71, 9.61], [-9.8, -6.55, 9.43], [-7.35, -2.2, 11.03], [-7.35, -6.56, 10.93], [-9.8, -5.08, 12.4], [-9.8, -8.02, 12.4], [-9.8, -2.18, 12.4], [-7.35, -3.65, 13.82], [-7.35, -0.71, 13.82], [-7.35, -6.55, 13.82], [-9.8, -2.18, 15.23], [-9.8, -6.55, 15.23], [-7.35, -5.08, 16.64], [-7.35, -8.02, 16.64], [-7.35, -2.18, 16.64], [-9.8, -3.65, 18.06], [-9.8, -0.71, 18.06], [-9.8, -6.55, 18.06], [-7.35, -2.18, 19.47], [-7.35, -6.55, 19.47], [-4.9, -5.08, 20.89], [-4.9, -8.02, 20.89], [-4.9, -2.18, 20.89], [-7.35, -3.65, 22.3], [-7.35, -0.71, 22.3], [-7.35, -6.55, 22.3], [-9.8, -2.18, 23.72], [-9.8, -6.55, 23.72], [-7.35, -5.08, 25.13], [-7.35, -8.02, 25.13], [-7.35, -2.18, 25.13], [-9.85, -3.58, 26.48], [-9.76, -0.7, 26.57], [-9.76, -6.47, 26.57], [-7.35, -2.38, 28.0], [-7.22, -6.04, 28.02], [-4.17, -4.48, 30.64], [-4.98, -7.86, 29.16], [-4.92, -2.03, 29.35], [-5.25, -1.91, 32.2], [-7.51, -0.85, 30.43], [-7.39, -6.83, 30.73], [-9.85, -7.45, 32.14], [-4.9, -2.18, 6.79], [-12.25, -5.02, 8.16], [-12.25, -8.09, 8.16], [-2.45, -2.19, 8.24], [-4.9, -3.66, 9.6], [-4.9, -0.71, 9.61], [-4.9, -6.55, 9.43], [-2.45, -2.2, 11.03], [-12.25, -6.56, 10.93], [-4.9, -5.08, 12.4], [-4.9, -8.02, 12.4], [-4.9, -2.18, 12.4], [-2.45, -3.65, 13.82], [-2.45, -0.71, 13.82], [-12.25, -6.55, 13.82], [-4.9, -2.18, 15.23], [-4.9, -6.55, 15.23], [-12.25, -5.08, 16.64], [-12.25, -8.02, 16.64], [-2.45, -2.18, 16.64], [-4.9, -3.65, 18.06], [-4.9, -0.71, 18.06], [-4.9, -6.55, 18.06], [-2.45, -2.18, 19.47], [-12.25, -6.55, 19.47], [-9.8, -5.08, 20.89], [-9.8, -8.02, 20.89], [-9.8, -2.18, 20.89], [-2.45, -3.65, 22.3], [-2.45, -0.71, 22.3], [-12.25, -6.55, 22.3], [-4.9, -2.18, 23.72], [-4.9, -6.55, 23.72], [-12.25, -5.08, 25.13], [-12.25, -8.02, 25.13], [-2.45, -2.18, 25.13], [-4.81, -3.73, 26.82], [-4.94, -0.73, 26.52], [-4.92, -6.58, 26.46], [-2.46, -2.1, 27.99], [-12.32, -6.45, 27.91], [-9.97, -4.97, 29.32], [-9.74, -7.99, 29.16], [-9.81, -2.05, 29.28], [-9.82, -3.45, 31.9], [-2.37, -1.11, 30.8], [-12.12, -6.59, 30.67], [-5.03, -7.68, 32.2], [-5.75, -4.7, 43.61], [-9.32, -4.7, 43.61], [-8.99, -2.82, 42.65], [-6.08, -2.82, 42.66], [-7.53, -4.85, 42.23], [-7.53, -1.29, 41.91], [-5.95, -3.97, 40.74], [-9.12, -3.97, 40.74], [-8.8, -1.86, 40.06], [-6.26, -1.86, 40.06], [-7.53, -3.86, 39.18], [-7.53, -6.07, 38.91], [-5.92, -2.89, 37.84], [-9.14, -2.89, 37.82], [-3.91, -3.73, 37.25], [-11.16, -3.74, 37.24], [-7.53, -2.98, 36.25], [-7.52, -5.33, 36.0], [-5.93, -2.85, 34.6], [-9.12, -2.84, 34.5], [-3.87, -3.61, 34.66], [-11.19, -3.6, 34.66], [-7.51, -4.26, 34.04], [-7.46, -5.97, 32.73], [-10.65, -7.61, 43.61], [-4.42, -7.61, 43.61], [-4.09, -5.73, 42.65], [-10.98, -5.73, 42.66], [-12.43, -7.76, 42.23], [-2.64, -4.2, 41.91], [-10.85, -6.88, 40.74], [-4.22, -6.88, 40.74], [-3.9, -4.78, 40.06], [-11.16, -4.78, 40.06], [-12.43, -6.77, 39.18], [-7.53, -0.25, 38.91], [-10.85, -5.85, 37.72], [-4.2, -5.84, 37.71], [-8.8, -6.63, 37.21], [-6.24, -6.63, 37.22], [-12.41, -5.93, 36.05], [-12.43, -8.22, 36.03], [-10.86, -5.73, 34.36], [-4.13, -5.77, 34.34], [-8.78, -6.48, 34.59], [-6.22, -6.48, 34.58], [-12.34, -6.55, 32.86], [-7.45, -0.02, 33.0], [-10.65, -1.78, 43.61], [-4.42, -1.79, 43.61], [-8.99, -8.64, 42.65], [-6.08, -8.64, 42.66], [-2.63, -1.94, 42.23], [-7.53, -7.11, 41.91], [-1.05, -1.06, 40.74], [-4.22, -1.06, 40.74], [-8.8, -7.69, 40.06], [-6.26, -7.69, 40.06], [-2.63, -0.94, 39.18], [-2.63, -3.16, 38.91], [-5.92, -8.7, 37.83], [-9.14, -8.7, 37.83], [-8.8, -0.8, 37.26], [-6.25, -0.79, 37.27], [-2.62, -0.06, 36.24], [-2.63, -2.42, 36.05], [-5.91, -8.65, 34.57], [-9.12, -8.64, 34.53], [-8.76, -0.7, 34.71], [-6.27, -0.7, 34.76], [-2.62, -1.36, 34.11], [-2.68, -3.06, 32.79]], "relaxed_positions_A": [[-9.8, -2.18, 6.79], [-7.35, -5.02, 8.16], [-7.35, -8.09, 8.16], [-7.35, -2.19, 8.24], [-9.8, -3.66, 9.6], [-9.8, -0.71, 9.61], [-9.8, -6.55, 9.43], [-7.35, -2.2, 11.03], [-7.35, -6.56, 10.93], [-9.8, -5.08, 12.4], [-9.8, -8.02, 12.4], [-9.8, -2.18, 12.4], [-7.35, -3.65, 13.82], [-7.35, -0.71, 13.82], [-7.35, -6.55, 13.82], [-9.8, -2.18, 15.23], [-9.8, -6.55, 15.23], [-7.35, -5.08, 16.64], [-7.35, -8.02, 16.64], [-7.35, -2.18, 16.64], [-9.8, -3.65, 18.06], [-9.8, -0.71, 18.06], [-9.8, -6.55, 18.06], [-7.35, -2.18, 19.47], [-7.35, -6.55, 19.47], [-4.9, -5.08, 20.89], [-4.9, -8.02, 20.89], [-4.9, -2.18, 20.89], [-7.35, -3.65, 22.3], [-7.35, -0.71, 22.3], [-7.35, -6.55, 22.3], [-9.8, -2.18, 23.72], [-9.8, -6.55, 23.72], [-7.35, -5.08, 25.13], [-7.35, -8.02, 25.13], [-7.35, -2.18, 25.13], [-9.85, -3.61, 26.51], [-9.76, -0.71, 26.55], [-9.79, -6.47, 26.59], [-7.35, -2.42, 27.98], [-7.27, -6.08, 28.01], [-4.17, -4.42, 30.68], [-4.95, -7.82, 29.15], [-4.92, -2.0, 29.34], [-5.21, -1.92, 32.2], [-7.45, -0.85, 30.36], [-7.42, -6.8, 30.78], [-9.85, -7.43, 32.17], [-4.9, -2.18, 6.79], [-12.25, -5.02, 8.16], [-12.25, -8.09, 8.16], [-2.45, -2.19, 8.24], [-4.9, -3.66, 9.6], [-4.9, -0.71, 9.61], [-4.9, -6.55, 9.43], [-2.45, -2.2, 11.03], [-12.25, -6.56, 10.93], [-4.9, -5.08, 12.4], [-4.9, -8.02, 12.4], [-4.9, -2.18, 12.4], [-2.45, -3.65, 13.82], [-2.45, -0.71, 13.82], [-12.25, -6.55, 13.82], [-4.9, -2.18, 15.23], [-4.9, -6.55, 15.23], [-12.25, -5.08, 16.64], [-12.25, -8.02, 16.64], [-2.45, -2.18, 16.64], [-4.9, -3.65, 18.06], [-4.9, -0.71, 18.06], [-4.9, -6.55, 18.06], [-2.45, -2.18, 19.47], [-12.25, -6.55, 19.47], [-9.8, -5.08, 20.89], [-9.8, -8.02, 20.89], [-9.8, -2.18, 20.89], [-2.45, -3.65, 22.3], [-2.45, -0.71, 22.3], [-12.25, -6.55, 22.3], [-4.9, -2.18, 23.72], [-4.9, -6.55, 23.72], [-12.25, -5.08, 25.13], [-12.25, -8.02, 25.13], [-2.45, -2.18, 25.13], [-4.83, -3.73, 26.75], [-4.95, -0.74, 26.53], [-4.93, -6.57, 26.48], [-2.47, -2.16, 27.98], [-12.33, -6.42, 27.92], [-10.01, -4.87, 29.51], [-9.78, -7.95, 29.14], [-9.82, -2.0, 29.28], [-9.7, -2.98, 31.95], [-2.43, -1.12, 30.74], [-12.21, -6.64, 30.7], [-5.06, -7.72, 32.19], [-5.73, -4.71, 43.67], [-9.29, -4.71, 43.66], [-8.97, -2.83, 42.7], [-6.06, -2.83, 42.71], [-7.51, -4.87, 42.28], [-7.51, -1.3, 41.97], [-5.93, -3.98, 40.8], [-9.1, -3.98, 40.79], [-8.78, -1.88, 40.11], [-6.24, -1.88, 40.11], [-7.51, -3.87, 39.23], [-7.51, -6.09, 38.96], [-5.91, -2.94, 37.83], [-9.11, -2.93, 37.83], [-3.89, -3.76, 37.28], [-11.13, -3.75, 37.27], [-7.51, -3.03, 36.26], [-7.52, -5.34, 36.04], [-5.91, -2.86, 34.59], [-9.1, -2.84, 34.56], [-3.84, -3.61, 34.65], [-11.18, -3.6, 34.66], [-7.51, -4.27, 34.05], [-7.46, -5.98, 32.78], [-10.63, -7.62, 43.67], [-4.4, -7.62, 43.66], [-4.07, -5.74, 42.7], [-10.96, -5.74, 42.71], [-12.41, -7.78, 42.28], [-2.61, -4.21, 41.97], [-10.82, -6.89, 40.8], [-4.2, -6.89, 40.79], [-3.88, -4.79, 40.11], [-11.14, -4.79, 40.11], [-12.41, -6.78, 39.23], [-7.51, -0.26, 38.96], [-10.83, -5.87, 37.74], [-4.19, -5.87, 37.74], [-8.78, -6.66, 37.25], [-6.23, -6.66, 37.24], [-12.4, -5.98, 36.09], [-12.4, -8.24, 36.07], [-10.87, -5.74, 34.4], [-4.12, -5.76, 34.38], [-8.78, -6.47, 34.6], [-6.21, -6.47, 34.59], [-12.37, -6.6, 32.89], [-7.47, -0.06, 32.97], [-10.63, -1.8, 43.67], [-4.4, -1.8, 43.66], [-8.97, -8.65, 42.7], [-6.06, -8.65, 42.71], [-2.61, -1.95, 42.28], [-7.51, -7.12, 41.97], [-1.03, -1.07, 40.8], [-4.2, -1.07, 40.79], [-8.78, -7.7, 40.11], [-6.24, -7.7, 40.11], [-2.61, -0.96, 39.23], [-2.61, -3.17, 38.96], [-5.9, -8.74, 37.86], [-9.11, -8.75, 37.84], [-8.77, -0.82, 37.29], [-6.24, -0.83, 37.29], [-2.6, -0.1, 36.27], [-2.61, -2.43, 36.07], [-5.89, -8.64, 34.62], [-9.12, -8.64, 34.55], [-8.75, -0.68, 34.73], [-6.25, -0.69, 34.76], [-2.6, -1.35, 34.13], [-2.62, -3.01, 32.76]], "largest_force_eV_per_A": 0.07}, "notes_on_the_results": {"warnings": ["Na₃P's bare levels, and so the dipole, are those of its partly filled plane, and may be far from a real surface's. So may the line-up, where the crystals hardly bond.", "The joined cell has rearranged, moving an atom of Na in Na₃P by 3.1 Å and an atom of Ni in NiS by 2.7 Å, and another search could end elsewhere.", "The crystals have begun to react or mix, and the values include that. These atoms have lost at least half of their shortest bonds to their own crystal, and are bonded to the other: 1 Na of Na₃P (from Na to S).", "Alone, the slab of NiS has rearranged, moving an atom of Ni by 2.0 Å, much as in the joined cell. Its bare levels are that slab's, and the work is measured against it."]}, "run_times": ["structure search with the learned potential PET-MAD and D3 (168 atoms): 572 s on 16 vCPUs (AMD EPYC).", "r²SCAN+rVV10 potentials and edges of a bulk crystal in our DFT code (8 atoms): 24 s on 16 vCPUs (Intel Xeon).", "HSE06 band edges of a bulk crystal in our DFT code (8 atoms): 6 s on 16 vCPUs (AMD EPYC).", "r²SCAN+rVV10 relaxation of a slab in our DFT code, 3 runs (72 to 168 atoms): 28 to 422 s each on 16 vCPUs (AMD EPYC).", "r²SCAN+rVV10 single point of a slab in our DFT code, 3 runs (72 to 168 atoms): 65 to 339 s each on 16 vCPUs (AMD EPYC)."]}